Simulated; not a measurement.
{"material": "amorphous Ge₂₁As₉Te₄₇.₆Se₂₂.₄", "family": "chalcogenide glasses", "design": {"Ge": 21, "As": 9, "Sb": 0, "Si": 0, "Ga": 0, "chalcogens": {"Te": 68, "Se": 32}}, "nominal_atomic_percent": {"Ge": 21, "As": 9, "Te": 47.6, "Se": 22.4}, "method": "One small cell of this glass, which a learned potential quenched from the melt. r²SCAN-D3 in the DFT code relaxed the atoms without spin, in a cell whose volume the potential had set, and HSE06 was run on the result. A gap lies between a cell's highest filled and lowest empty levels at Γ. The gap without tail states leaves about four orbitals per hundred atoms out of each band. The formation energy is from the elements' crystals, with no correction. The quench is many orders of magnitude faster than any real melt's, and the glass has no hydrogen or pores, so a deposited film may be denser or lighter. This composition may crystallise or unmix when it is really melted. In tests r²SCAN-D3 lowered the potential's resting cells by 20 to 75 meV/atom, so the potential's structures are approximate.", "check_against_measurements": "None of these values has been checked against measurements.", "atoms_in_the_cell": {"As": 8, "Ge": 17, "Se": 18, "Te": 39}, "shows_crystalline_order": false, "formation_energy_ev_per_atom": -0.001, "r2scan_gap_ev": 0.574, "r2scan_gap_without_tail_states_ev": 1.127, "hse06_gap_ev": 0.894, "hse06_gap_without_tail_states_ev": 1.536, "relaxation": {"converged": true, "steps": 14, "energy_change_ev": -2.191, "largest_force_left_ev_per_angstrom": 0.058}, "structure_from_the_learned_potential": {"cubic_cell_side_angstrom": 14.053, "positions_angstrom": {"As": [[7.589, 0.908, 12.17], [2.788, 8.453, 1.072], [13.306, 11.575, 5.029], [13.574, 9.525, 8.19], [10.626, 5.44, 3.251], [8.304, 11.146, 11.64], [12.57, 1.809, 10.414], [6.729, 9.839, 2.99]], "Ge": [[6.44, 11.631, 6.559], [7.95, 0.888, 6.317], [14.025, 6.404, 2.433], [8.589, 2.965, 13.064], [7.982, 8.615, 8.625], [1.943, 3.786, 3.523], [1.996, 7.317, 9.153], [5.377, 6.953, 2.99], [10.455, 10.215, 10.819], [7.819, 4.401, 5.031], [9.584, 11.609, 4.875], [2.875, 1.326, 0.857], [11.358, 3.6, 11.616], [4.703, 0.67, 13.398], [0.337, 12.446, 1.451], [1.658, 13.687, 11.852], [5.209, 5.885, 8.975]], "Se": [[4.596, 9.032, 3.868], [3.878, 12.858, 12.135], [7.572, 7.596, 2.385], [9.105, 4.07, 11.003], [5.858, 1.038, 5.161], [10.274, 8.466, 9.233], [11.72, 9.458, 12.712], [3.766, 3.129, 2.124], [0.901, 10.537, 6.485], [4.193, 6.475, 0.976], [12.05, 7.419, 3.267], [9.406, 6.156, 5.203], [7.535, 6.269, 8.681], [4.758, 5.987, 11.297], [5.549, 2.131, 11.717], [11.44, 10.352, 5.857], [3.96, 7.553, 7.815], [12.831, 0.014, 2.247]], "Te": [[1.903, 6.329, 4.181], [9.905, 10.893, 2.285], [10.696, 7.143, 13.029], [4.076, 11.164, 7.554], [10.128, 0.456, 4.822], [12.199, 0.262, 6.752], [6.438, 10.053, 10.146], [7.838, 13.144, 8.177], [0.54, 7.487, 0.154], [10.669, 13.229, 1.098], [7.757, 9.403, 6.111], [7.903, 9.236, 13.396], [5.332, 5.184, 4.881], [12.728, 5.792, 11.645], [7.27, 4.345, 0.789], [11.977, 12.023, 9.704], [10.602, 0.087, 10.806], [13.746, 3.754, 2.026], [3.708, 13.807, 8.253], [2.014, 3.768, 7.592], [4.715, 3.437, 8.122], [6.955, 14.013, 0.488], [10.984, 2.645, 14.017], [2.736, 13.142, 2.19], [12.249, 3.733, 4.445], [0.011, 11.961, 12.955], [1.139, 13.749, 9.239], [1.292, 9.551, 10.236], [12.077, 2.73, 8.004], [8.355, 2.905, 2.894], [5.698, 10.519, 0.447], [8.193, 3.225, 7.359], [2.251, 5.517, 11.036], [3.526, 9.474, 12.828], [13.995, 6.945, 7.643], [6.136, 12.745, 4.17], [13.993, 10.247, 2.791], [1.777, 2.049, 5.464], [1.169, 1.924, 13.037]]}}, "structure_relaxed_by_dft": {"cubic_cell_side_angstrom": 14.053, "positions_angstrom": {"As": [[7.749, 0.675, 12.721], [3.107, 8.357, 0.537], [12.796, 11.306, 4.889], [13.469, 9.804, 8.308], [10.843, 5.621, 3.24], [8.46, 10.782, 12.029], [12.361, 1.796, 10.288], [6.798, 10.144, 2.746]], "Ge": [[6.227, 11.647, 6.636], [7.907, 0.969, 6.473], [0.277, 6.413, 2.284], [8.654, 2.867, 13.386], [7.831, 8.75, 8.715], [2.101, 3.752, 3.575], [1.885, 7.492, 9.097], [5.618, 7.193, 2.985], [10.472, 10.151, 10.778], [8.042, 4.538, 5.061], [9.587, 11.251, 5.297], [2.862, 1.536, 0.775], [11.184, 3.557, 11.523], [4.668, 0.542, 13.539], [0.113, 12.587, 1.499], [1.566, 13.681, 12.013], [5.16, 5.775, 8.85]], "Se": [[4.623, 9.22, 3.648], [3.65, 12.67, 12.588], [7.864, 7.993, 2.722], [8.815, 3.834, 11.188], [5.839, 1.067, 5.307], [10.143, 8.467, 9.129], [11.973, 9.253, 12.444], [3.76, 3.382, 1.913], [0.442, 11.152, 6.613], [4.708, 6.537, 0.881], [12.338, 7.537, 2.987], [9.772, 6.192, 5.335], [7.456, 6.395, 8.976], [4.551, 5.516, 11.131], [5.795, 1.808, 11.855], [11.377, 9.56, 5.671], [3.923, 7.51, 7.802], [12.449, 14.032, 2.336]], "Te": [[2.018, 6.254, 4.289], [9.972, 10.791, 2.542], [10.814, 7.075, 12.928], [3.996, 11.051, 7.821], [9.987, 0.606, 4.87], [12.165, 0.56, 6.583], [6.629, 10.579, 10.166], [7.673, 13.147, 8.261], [1.05, 6.819, 13.914], [10.349, 13.156, 1.185], [7.44, 9.347, 6.168], [7.841, 8.522, 13.209], [5.547, 5.364, 4.866], [12.338, 5.764, 10.941], [7.249, 4.285, 0.977], [11.57, 12.051, 9.349], [10.248, 0.306, 10.295], [13.862, 3.743, 2.145], [3.694, 13.781, 8.514], [1.999, 3.556, 7.69], [4.84, 3.363, 7.832], [6.689, 13.986, 0.976], [11.181, 2.8, 14.007], [2.265, 13.688, 2.45], [12.422, 3.947, 4.479], [13.832, 12.083, 13.027], [1.136, 13.642, 9.42], [1.379, 9.776, 10.248], [12.285, 2.982, 7.903], [8.642, 2.916, 3.047], [5.85, 10.184, 0.181], [8.246, 3.369, 7.434], [2.061, 5.381, 10.683], [3.708, 9.05, 12.154], [13.908, 7.343, 7.481], [6.325, 12.794, 4.27], [0.229, 10.371, 2.871], [1.953, 1.944, 5.427], [1.203, 2.068, 12.907]]}}, "run_times": ["a learned potential's quench at 0.5 K/ps in LAMMPS, 4 melts to a run, 4 runs (399 to 401 atoms): 6,162 to 6,342 s each on 4 vCPUs (AMD EPYC).", "a learned potential's quench of 6 small cells in LAMMPS (82 atoms): 217 s on 4 vCPUs (AMD EPYC).", "r²SCAN-D3 relaxation, 6 runs (79 to 82 atoms): 153 to 614 s each on 16 vCPUs (Intel Xeon).", "r²SCAN-D3 single point, 6 runs (79 to 82 atoms): 12 to 32 s each on 16 vCPUs (Intel Xeon).", "HSE06 single point, 6 runs (79 to 82 atoms): 40 to 104 s each on 16 vCPUs (AMD EPYC, Intel Xeon)."]}